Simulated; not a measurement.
{"formula": "CaPt3Si", "space_group": "I4mm", "property": "Bader charges", "method": {"name": "r²SCAN, with Bader's analysis of the density", "program": "our DFT code", "known_error": "In our tests on over 100 crystals, our DFT code's and VASP's mean charges of an element differed by 0.01 e in the median, and by about 0.3 e at most, in perchlorates, where our DFT code's match a calculation with all the electrons."}, "notes": ["Sites are numbered by element in the order of the structure's list, and are given only where an element's atoms differ by 0.05 e or more.", "A Bader charge is not an oxidation state: in a salt it's usually smaller, and in an alloy it also counts how the atoms share the space.", "Our own script averages the atoms' charges, and gives any maximum of the density on a bond between two like atoms of a non-metal or metalloid to those atoms.", "Electrons between the atoms, as in an electride, count as an atom's unless the density has a maximum there.", "The values leave out spin–orbit coupling."], "values": {"mean_charges_e": {"Ca": 1.46, "Pt": -1.07, "Si": 1.73}, "charges_of_unlike_sites_e": {"Pt1": -1.33, "Pt2": -0.93}, "mean_basin_volumes_Å3": {"Ca": 12.5, "Pt": 22.6, "Si": 8.5}}, "structure": {"cell": {"a": 4.048, "c": 10.847}, "sites": [["Ca", "2a", 0, 0, 0], ["Pt", "2a", 0, 0, 0.4239], ["Pt", "4b", 0, 0.5, 0.2464], ["Si", "2a", 0, 0, 0.6312]], "relaxed_in": "r²SCAN", "starting_structure": "a guess, made by putting other elements into another crystal's structure, and relaxing or resizing it with learned potentials"}, "ground_state": {"method": "r²SCAN", "program": "our DFT code", "energy_above_hull_meV_per_atom": 0, "magnetic_order": "none"}, "run_times": {"this_property": ["Our DFT code, r²SCAN single point with Bader charges (5 atoms, 972 k-points): 25 s on 4 vCPUs (AMD EPYC)."]}}